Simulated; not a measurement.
{"material": "Pm-3m LaPd₃(100) on P6₃/mmc MnTe(10-10)", "family": "metals on semiconductors and insulators", "design": {"substrate": "MnTe", "film": "LaPd3", "fit": 1}, "method": "One abrupt interface between two stoichiometric slabs in vacuum, at 0 K, with the film strained to the substrate. Indices are on the axes of each space group's standard setting. Each crystal was relaxed beforehand in r²SCAN+rVV10 in VASP. The learned potential PET-MAD ranked its faces and endings, and with D3 chose the arrangement, and but for magnetic metals and some other magnets set the film's thinning and inner displacements and each slab's far face, which DFT holds as they are. r²SCAN+rVV10 in our DFT code (PAW, 480 eV, dipole correction) relaxed up to 6 Å on each side of the interface, and the same atoms of each slab alone, for up to three pairs of endings. The values are those of the pair with the highest work of separation less the cost of its two cuts, which is the potential's less what the bare slabs gain in DFT. Band edges are those of the unstrained bulk crystals in HSE06, plus any spin–orbit shift from r²SCAN in VASP, lined up by the atoms' potentials in each slab's middle, and followed to the interface along any field there.", "check_against_measurements": {"summary": "The barriers were compared with published measurements on 249 pairs, whatever face was measured and with a pair's two barriers related by its measured gap, and were 0.45 eV off for electrons and 0.53 for holes (root mean square), with the largest misses on wide gaps. Their differences between two substrates under one metal beat predicting none, though for electrons only narrowly without the gaps of over 5 eV, but those between two metals on one substrate didn't: they were 0.44 eV off against 0.38, though 70% of those measured at 0.2 eV or more had the right sign. The works were compared with those of 62 pairs, mostly from liquid drops on ceramics or glass and then raised by 28% (the median by which the solid metals' calculated surface energies exceed their liquids' measured surface tensions), and were 0.76 J/m² too high on average, most of all on nitrides, SiC and diamond, and their differences were worse than predicting none (1.04 against 0.54 J/m²). The dipole is unchecked. Where two metals' barriers were calculated to differ by 0.65 eV or more, the measured difference was typically a third of that, so a ranking of metals is the calculation's, and may not hold in real contacts. The 25 electron barriers that were calculated at 0.6 eV or less, with 1.5 eV or more for holes, were 0.5 eV too low on average. About a fifth of the library was added after this comparison: most of its magnets, ordered alloys and semimetals, every crystal of over 24 atoms, and those with Pr, Nd or a noble gas. Eleven electron barriers with those metals, seven of them Cr's, were then 0.77 eV off, or 0.43 without Cr on BN, which was 2.2 eV too low. Three more were stopped unfinished.", "properties": {"electron barrier": {"bar": "missed, with an error in a change of substrate of 0.63 eV, against a bar of 0.40 and 1.31 for predicting no change", "least_change_taken_as_resolved": "0.65 eV"}, "hole barrier": {"bar": "missed, with an error in a change of substrate of 0.80 eV, against a bar of 0.40 and 1.71 for predicting no change", "least_change_taken_as_resolved": "0.8 eV"}}, "failed": {"a barrier's change between two metals on one substrate": "an error of 0.44 eV, against a bar of 0.40 and 0.38 for predicting no change", "work of separation": "an error in a change of 1.04 J/m², against a bar of 0.45 and 0.54 for predicting no change"}}, "known_limit": "Against measurements of liquid metals on crystals with a gap, this method's works of separation did worse than predicting no change. They are those of ideal, clean faces, and can be many times the measured ones, above all on diamond, SiC and nitrides.", "warnings": ["HSE06 can miss a magnet's gap by over 1 eV. It makes those of iron(III)'s and chromium(III)'s oxides too wide, and those of manganese(II)'s compounds too narrow.", "Nothing tests how far the two crystals would react in time, or whether this interface could be grown. Other faces, endings or oxygen contents can give very different values."], "caution": "Some of these results are doubtful; see the notes after them.", "substrate": {"formula": "MnTe", "space_group": "P6_3/mmc", "lattice_lengths_A": [4.113, 4.113, 6.571], "face": "(10-10)", "cells_in_the_ending": 1, "outer_planes_before_relaxing": "Te, Mn₂ at 1.2 Å, Te at 2.4 Å", "on_the_relaxed_bare_face": "each element's outermost atom lies at a depth of 0.0 Å for Te and 1.3 Å for Mn", "space_group_note": "The group is that without the spins. The cell was relaxed in a magnetic order of lower symmetry.", "hse06_gap_eV": 1.07, "r2scan_rvv10_gap_without_spin_orbit_coupling_eV": 0.75, "spin_orbit_coupling_included": true, "bare_ionisation_energy_eV": 5.25, "bare_electron_affinity_eV": 4.19}, "film": {"formula": "LaPd3", "space_group": "Pm-3m", "lattice_lengths_A": [4.184, 4.184, 4.184], "face": "(100)", "cells_in_the_ending": 1, "outer_planes_before_relaxing": "Pd₂, LaPd at 2.1 Å", "on_the_relaxed_bare_face": "each element's outermost atom lies at a depth of 0.0 Å for Pd and 1.9 Å for La", "note": "The lattice lengths are the unstrained crystal's, and the bare levels the strained film's.", "bare_work_function_eV": 4.81}, "fit": "3 cells of LaPd₃(100) on 2 of MnTe(10-10), with [010] along [1-210], in 54.1 Å² and 92 atoms; the film is strained by +4.7% and −1.7% in the plane and −1.0% along its normal", "values": {"electron_barrier_eV": 0.91, "hole_barrier_eV": 0.16, "work_of_separation_J_per_m2": 2.1, "shortest_distance_across_A": 2.61, "interface_dipole_eV": -0.29}, "standard_errors": {}, "definitions": {"electron_barrier_eV": "The substrate's conduction edge less the Fermi level.", "hole_barrier_eV": "The Fermi level less the substrate's valence edge.", "work_of_separation_J_per_m2": "The energy to part the interface into two relaxed slabs, with the film still strained.", "shortest_distance_across_A": "The shortest distance between an atom of the substrate and one of the film.", "interface_dipole_eV": "How far joining raises the film's levels against the substrate's, from where a common vacuum level puts them."}, "search": ["the learned potential PET-MAD, with D3's dispersion, relaxed 32 placings of 2 pairs of endings, and has a work of separation of 1.93 J/m² for this one", "MnTe ends, before relaxing and in one cell of its face, in Te, Mn₂ at 1.2 Å, Te at 2.4 Å", "LaPd₃ ends, before relaxing and in one cell of its face, in Pd₂, LaPd at 2.1 Å", "the potential has no spin, and was given Mg in place of Mn"], "other_endings": ["in the same DFT with LaPd₃ ending in LaPd, Pd₂ at 2.1 Å, which ranks 0.84 J/m² behind: electron barrier 0.23 eV, hole barrier 0.84 eV, dipole −1.35 eV and work of separation 1.27 J/m², with a bare work function of 3.07 eV for LaPd₃ and Pd–Mn nearest across (its joined cell's furthest atom, of Mn, moved 2.23 Å; less sure, for charge in r²SCAN's own bands and a rearranged joined cell)"], "bonding": "shortest distance across 2.61 Å (Pd–Mn, the film's atom first); contacts within 1.17 times their covalent radii and 0.7 Å of both atoms' shortest: Pd–Mn 24.1 per nm² at 2.61–3.12 Å, Pd–Te 14.8 per nm² at 2.66–2.79 Å", "magnetism": ["bulk MnTe is antiferromagnetic, with 4.3 µB on Mn, which came lowest from 6 collinear starts in VASP's r²SCAN before it was relaxed, by 33 meV for each magnetic atom; longer and non-collinear orders weren't tried, and the real crystal's may differ", "in our DFT code's spheres, which differ from VASP's, its magnetic atoms nearest the interface have 4.2 to 4.3 µB on Mn, against 4.4 µB on Mn at the bare face; inside the slab they have 4.4 µB on Mn", "MnTe's cells are counted as magnetic ones, and its slab's moments needn't cancel", "MnTe's spin–orbit shifts are for one arbitrary direction of its spins", "with spins started as in the bulk, the joined cell has −1.6 µB, and its parts 0.0"], "moments_of_the_structures_atoms_bohr_magnetons": [0.0, 4.4, -4.4, -0.0, 0.0, 4.38, -4.39, -0.0, -0.0, 4.35, -4.35, 0.0, -0.0, 4.35, -4.35, 0.0, -0.0, 4.35, -4.35, 0.0, -0.01, 4.34, -4.37, 0.0, -0.02, 4.25, -4.24, -0.02, 0.0, 4.4, -4.4, -0.0, 0.0, 4.38, -4.39, -0.0, 0.0, 4.35, -4.35, 0.0, 0.0, 4.35, -4.35, 0.0, 0.0, 4.35, -4.35, 0.0, 0.01, 4.35, -4.35, -0.0, 0.02, 4.16, -4.31, -0.0, -0.06, -0.0, -0.02, -0.01, 0.0, -0.0, 0.0, 0.0, -0.01, -0.0, -0.02, 0.05, -0.06, -0.0, -0.02, -0.02, 0.0, -0.0, -0.0, -0.0, 0.0, -0.02, -0.06, -0.09, -0.06, -0.0, -0.02, -0.02, 0.0, -0.0, -0.01, 0.0, -0.0, -0.01, 0.05, -0.11], "structure": {"cell_A": [[4.113, 0.0, 0.0], [0.0, 13.143, 0.0], [0.0, 0.0, 50.4]], "symbols": "Te Mn Mn Te Te Mn Mn Te Te Mn Mn Te Te Mn Mn Te Te Mn Mn Te Te Mn Mn Te Te Mn Mn Te Te Mn Mn Te Te Mn Mn Te Te Mn Mn Te Te Mn Mn Te Te Mn Mn Te Te Mn Mn Te Te Mn Mn Te La Pd Pd Pd La Pd Pd Pd La Pd Pd Pd La Pd Pd Pd La Pd Pd Pd La Pd Pd Pd La Pd Pd Pd La Pd Pd Pd La Pd Pd Pd", "substrate_atoms": 56, "positions_from_the_learned_potential_A": [[2.06, 1.65, 7.2], [0.01, 0.16, 8.6], [0.01, 3.13, 8.6], [2.06, 4.93, 9.67], [4.11, 1.64, 11.06], [2.06, 13.13, 12.23], [2.05, 3.3, 12.22], [4.11, 4.93, 13.47], [2.06, 1.64, 14.66], [0.0, 0.0, 15.85], [0.0, 3.29, 15.85], [2.06, 4.93, 17.03], [0.0, 1.64, 18.22], [2.06, 0.0, 19.41], [2.06, 3.29, 19.41], [4.11, 4.93, 20.59], [2.06, 1.64, 21.78], [0.0, 0.0, 22.97], [0.0, 3.29, 22.97], [2.06, 4.93, 24.16], [0.0, 1.64, 25.34], [2.05, 13.06, 26.61], [2.05, 3.24, 26.56], [0.0, 4.93, 27.75], [2.06, 1.65, 29.08], [0.0, 0.54, 30.92], [0.0, 3.44, 30.11], [2.06, 5.47, 31.84], [2.06, 8.22, 7.2], [0.01, 6.73, 8.6], [0.01, 9.7, 8.6], [2.06, 11.5, 9.67], [4.11, 8.21, 11.06], [2.06, 6.56, 12.23], [2.05, 9.88, 12.22], [4.11, 11.5, 13.47], [2.06, 8.21, 14.66], [0.0, 6.57, 15.85], [0.0, 9.86, 15.85], [2.06, 11.5, 17.03], [0.0, 8.21, 18.22], [2.06, 6.57, 19.41], [2.06, 9.86, 19.41], [4.11, 11.5, 20.59], [2.06, 8.21, 21.78], [0.0, 6.57, 22.97], [0.0, 9.86, 22.97], [2.06, 11.5, 24.16], [0.0, 8.21, 25.34], [2.06, 6.63, 26.52], [2.05, 9.94, 26.61], [4.11, 11.52, 27.91], [2.05, 8.27, 28.97], [4.11, 6.6, 29.96], [4.11, 9.39, 30.78], [2.05, 11.44, 31.12], [0.01, 0.22, 43.2], [2.06, 11.16, 42.82], [0.01, 11.17, 41.01], [2.06, 0.21, 41.05], [0.0, 0.22, 38.93], [2.06, 11.17, 38.93], [0.01, 11.14, 36.92], [2.06, 0.22, 36.96], [0.0, 0.18, 34.95], [2.06, 11.17, 34.91], [4.11, 11.24, 32.84], [2.06, 0.28, 32.86], [0.01, 8.98, 43.2], [2.06, 6.78, 42.82], [0.01, 6.79, 41.01], [2.06, 8.97, 41.05], [0.0, 8.98, 38.93], [2.06, 6.79, 38.93], [0.01, 6.75, 36.81], [2.06, 8.95, 36.88], [0.0, 9.02, 34.82], [2.06, 6.86, 34.8], [4.11, 7.14, 32.59], [2.05, 9.11, 32.68], [0.01, 4.6, 43.2], [2.06, 2.4, 42.82], [0.01, 2.41, 41.01], [2.06, 4.59, 41.05], [0.0, 4.6, 38.93], [2.06, 2.41, 38.93], [0.01, 2.48, 36.89], [2.06, 4.65, 36.75], [4.11, 4.6, 34.55], [2.06, 2.4, 34.97], [0.0, 2.19, 33.11], [2.06, 2.81, 31.57]], "relaxed_positions_A": [[2.06, 1.65, 7.2], [0.01, 0.16, 8.6], [0.01, 3.13, 8.6], [2.06, 4.93, 9.67], [4.11, 1.64, 11.06], [2.06, 13.13, 12.23], [2.05, 3.3, 12.22], [4.11, 4.93, 13.47], [2.06, 1.64, 14.66], [0.0, 0.0, 15.85], [0.0, 3.29, 15.85], [2.06, 4.93, 17.03], [0.0, 1.64, 18.22], [2.06, 0.0, 19.41], [2.06, 3.29, 19.41], [4.11, 4.93, 20.59], [2.06, 1.64, 21.78], [0.0, 0.0, 22.97], [0.0, 3.29, 22.97], [2.06, 4.93, 24.16], [0.0, 1.64, 25.34], [2.06, 13.04, 26.57], [2.06, 3.23, 26.55], [-0.0, 4.93, 27.72], [2.06, 1.64, 29.07], [0.0, 0.62, 30.94], [0.0, 3.45, 30.05], [2.06, 5.52, 31.77], [2.06, 8.22, 7.2], [0.01, 6.73, 8.6], [0.01, 9.7, 8.6], [2.06, 11.5, 9.67], [4.11, 8.21, 11.06], [2.06, 6.56, 12.23], [2.05, 9.88, 12.22], [4.11, 11.5, 13.47], [2.06, 8.21, 14.66], [0.0, 6.57, 15.85], [0.0, 9.86, 15.85], [2.06, 11.5, 17.03], [0.0, 8.21, 18.22], [2.06, 6.57, 19.41], [2.06, 9.86, 19.41], [4.11, 11.5, 20.59], [2.06, 8.21, 21.78], [0.0, 6.57, 22.97], [0.0, 9.86, 22.97], [2.06, 11.5, 24.16], [0.0, 8.21, 25.34], [2.06, 6.62, 26.5], [2.05, 9.94, 26.62], [4.11, 11.53, 27.81], [2.05, 8.23, 28.95], [4.11, 6.55, 29.93], [4.11, 9.27, 30.81], [2.06, 11.4, 31.04], [0.0, 0.22, 43.18], [2.06, 11.16, 42.81], [0.01, 11.17, 41.0], [2.06, 0.21, 41.04], [0.0, 0.22, 38.92], [2.06, 11.17, 38.92], [0.0, 11.14, 36.91], [2.06, 0.22, 36.94], [0.0, 0.18, 34.93], [2.06, 11.17, 34.9], [4.11, 11.25, 32.78], [2.06, 0.27, 32.78], [0.0, 8.98, 43.18], [2.06, 6.78, 42.81], [0.01, 6.79, 41.0], [2.06, 8.97, 41.04], [0.0, 8.98, 38.92], [2.06, 6.79, 38.92], [0.0, 6.75, 36.79], [2.06, 8.93, 36.87], [0.0, 9.03, 34.82], [2.06, 6.87, 34.73], [4.11, 7.16, 32.55], [2.06, 9.15, 32.68], [0.0, 4.6, 43.18], [2.06, 2.4, 42.81], [0.01, 2.41, 41.0], [2.06, 4.59, 41.04], [0.0, 4.6, 38.92], [2.06, 2.41, 38.92], [0.0, 2.49, 36.88], [2.06, 4.67, 36.74], [4.11, 4.6, 34.53], [2.06, 2.41, 34.93], [0.0, 2.19, 33.06], [2.06, 2.84, 31.55]], "largest_force_eV_per_A": 0.077}, "notes_on_the_results": {"warnings": ["The joined cell has rearranged, moving an atom of Pd in LaPd₃ by 2.1 Å, and another search could end elsewhere.", "The crystals have begun to react or mix, and the values include that. These atoms have lost at least half of their shortest bonds to their own crystal, and are bonded to the other: 1 Pd of LaPd₃ (from Pd to Mn)."]}, "run_times": ["structure search with the learned potential PET-MAD and D3 (92 atoms): 193 s on 16 vCPUs (AMD EPYC).", "r²SCAN+rVV10 potentials and edges of a bulk crystal in our DFT code (4 atoms): 6 s on 16 vCPUs (AMD EPYC).", "HSE06 band edges of a bulk crystal in our DFT code (4 atoms): 14 s on 16 vCPUs (AMD EPYC).", "r²SCAN+rVV10 relaxation of a slab in our DFT code, 5 runs (36 to 92 atoms): 68 to 1,974 s each on 16 vCPUs (AMD EPYC, Intel Xeon).", "r²SCAN+rVV10 single point of a slab in our DFT code, 2 runs (92 atoms): 512 to 604 s each on 60 vCPUs (Intel Xeon).", "r²SCAN+rVV10 single point of a slab in our DFT code, 3 runs (36 to 56 atoms): 58 to 227 s each on 16 vCPUs (Intel Xeon)."]}